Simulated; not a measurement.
{"subject": "Diffusion of F along the coincidence interface of Ir(111) with N-terminated TiN(111)", "series": ["Solutes and the host's own atoms diffusing along the coincidence interface of Ir(111) with N-terminated TiN(111), in which the moving element changes", "Diffusion of F along interfaces of Ir (fcc), in which the liner or cap changes"], "method": "Plane-wave PAW r²SCAN, at a cutoff of 570 eV, with no spin–orbit coupling, zero-point energy, tunnelling or entropy. The periodic cell has 184 sites and one defect, 10.9 Å from its images. Its size is fixed, as are the atoms at its second interface, 12.8 Å away through the Ir and 9.0 Å on the other side. The perfect crystal's cell has 108 sites, and meshes that are about as dense. A learned potential proposed the defect's forms and the hops between them, some of several atoms at once, from 4.5 Å into the Ir, where heights are negative, to 1.0 Å beyond the interface. The guest wasn't tried on the sites of the TiN or inside that, where it may lie lower. An optimiser of ours then relaxed on r²SCAN's forces the forms that might be lowest, and the forms and saddles of the lowest routes, aiming at 0.03 eV/Å, on 4 k-points and with a Gaussian smearing of 0.25 eV. Those runs had no spin. It passed by those of the host's hops that the potential, corrected by the case's DFT results, put about 0.3 eV or more under their route's top. For some lesser hop it found only a path that stays under the route's top, and no saddle. Hops in which atoms pass from site to site in a ring round the cell were left out. Each relaxed hop was traced from end to end, in steps that move no atom by more than about 1 Å, so a short one may have no points but its ends and its top. No frequencies were calculated. Each energy is a single point on 25 k-points, with a search for lower electronic states, extrapolated from a smearing of 0.15 eV. There the program solves a few k-points and interpolates to the rest, and the search's trials take a coarser mesh. The other methods are such single points on r²SCAN's deciding structures, on 25 k-points, scaled to their own volume of Ir: PBEsol (510 eV, lengths × 0.9959) and RPBE (510 eV, lengths × 1.011). Lengths, charges and moments are r²SCAN's. A route is a chain of hops that carries F on without end, at least partly along the named direction, and its migration barrier is its highest point over that defect's lowest form. A guest and its vacancy or extra atom travel together, within about half the cell's width, so routes on which they part are left out. Each activation energy counts from the lowest state in its own cell, so where the interface binds the mover it can have a higher one than the crystal and still carry more. An activation energy adds the cost of forming that defect from the lowest state of F in the same cell, with the host's atoms taken from or given to the perfect crystal.", "known_errors": "In random cases without a gap, a second search, twice as hard and on another potential, changed the easiest direction's value by 0.03 eV on average (2% of the mean value), and by over 0.1 eV in 4 of 32, and the other direction's by 0.02 eV on average (1% of the mean value), and by over 0.1 eV in 3 of 32. In tests, mostly of metals' grain boundaries, a new search in a cell of about twice the area changed the easiest direction's value by 0.15 eV on average (8% of the mean value), and by over 0.1 eV in 7 of 12, and the other direction's by 0.13 eV on average (6% of the mean value), and by over 0.1 eV in 3 of 11. One ordered boundary or interface at 0 K isn't a real one, which is more disordered and has many routes.", "lab_check": "This sort missed its lab check, of activation energies along wires' interfaces. Differences between liners or caps were off by 0.39 eV, or 128% of their measured size. Real liners and caps are often amorphous, and ours are crystals.", "clean_interface": {"method": "r²SCAN", "surface_cells_of_wire_and_partner": [16, 13], "angle_between_their_shortest_lattice_vectors_deg": 13.9, "wire_strain_percent": 0, "partner_principal_strains_percent": [0.8, 0.8], "wire_thickness_A": 12.8, "partner_thickness_A": 8.9, "wire_atoms_in_a_full_layer": 16, "wire_atoms_added_at_the_interface": -3, "wires_outer_layers": [{"atoms": 13, "spacing_from_the_partners_first_layer_A": 1.87}], "pairs_across_the_interface": {"Ir-N": {"shortest_A": 1.98, "within_2.54_A": {"pairs_per_nm2": 12.7, "mean_A": 2.0}}, "Ir-Ti": {"shortest_A": 2.95, "within_3.61_A": {"pairs_per_nm2": 29.3, "mean_A": 3.27}}}, "work_of_separation_J_m2": 2.52, "parted_face": "The faces keep the interface's own arrangement or number of atoms, so they aren't both perfect.", "work_of_adhesion_against_a_perfect_face_J_m2": 1.86, "work_of_parting_one_layer_within_the_wire_J_m2": 4.74, "found_by": "learned potentials' searches over translations and the number of the wire's atoms, with the lowest forms relaxed in r²SCAN. The orientation and termination were chosen, and the interface was kept sharp."}, "in_the_perfect_crystal": [{"defect": "F on a site", "searched": {"PET-MAD": {"starts": 5, "forms": 2}, "r²SCAN": {"forms": 1}}, "forms": [{"form": "A", "F": {"neighbours_A": {"Ir": [2.34, 2.34, 2.34]}, "next_atom_beyond_those_A": 2.79, "Voronoi_volume_A3": 14.2, "from_the_nearest_Ir_site_A": 0.56, "Bader_charge_e": -0.66}, "over_the_lowest_form_eV": {"r²SCAN": 0.0}}], "lowest_form_over_the_lowest_state_of_F_here_eV": {"r²SCAN": 0.0, "PBEsol": 0.0, "RPBE": 0.0}}, {"defect": "F in place of Ir, with one Ir vacancy", "searched": {"PET-MAD": {"starts": 24, "forms": 6, "paths": 113}, "r²SCAN": {"forms": 1, "paths": 1, "further_tops_looked_at": 3}}, "forms": [{"form": "A", "F": {"neighbours_A": {"Ir": [2.09, 2.09]}, "next_atom_beyond_those_A": 2.74, "Voronoi_volume_A3": 17.2, "from_the_nearest_Ir_site_A": 1.43, "Bader_charge_e": -0.64}, "emptiest_Ir_site_before_it_was_emptied": {"neighbours_A": {"Ir": [2.72, 2.72, 2.72, 2.72, 2.72, 2.72, 2.72, 2.72, 2.72, 2.72, 2.72, 2.72]}, "next_atom_beyond_those_A": 3.84, "Voronoi_volume_A3": 14.2}, "nearest_atom_to_that_site_now_A": 1.43, "F_to_that_A": 1.43, "over_the_lowest_form_eV": {"r²SCAN": 0.0}}], "lowest_form_over_the_lowest_state_of_F_here_eV": {"r²SCAN": 0.3, "PBEsol": 0.64, "RPBE": 0.31}, "main_hops": [{"hop": 1, "between_forms": ["A", "A"], "atoms_that_move_A": [["Ir", 2.79], ["F", 1.5]], "F_at_the_top": {"neighbours_A": {"Ir": [2.04]}, "next_atom_beyond_those_A": 2.57, "Voronoi_volume_A3": 13.5, "Bader_charge_e": -0.67}, "top_over_its_two_ends_eV": {"r²SCAN": [2.64, 2.64]}, "top_over_the_lowest_form_eV": {"r²SCAN": 2.64}}], "lowest_route_in_any_direction": {"hops_in_a_repeat": 4, "repeat_A": 2.72, "highest_hop": 1, "migration_barrier_eV": {"r²SCAN": 2.64, "PBEsol": 2.63, "RPBE": 2.5}}}, {"defect": "F as an interstitial", "searched": {"PET-MAD": {"starts": 23, "forms": 2, "paths": 10}, "r²SCAN": {"forms": 1, "paths": 2, "further_tops_looked_at": 2}}, "forms": [{"form": "A", "F": {"neighbours_A": {"Ir": [2.01, 2.01, 2.01, 2.01]}, "next_atom_beyond_those_A": 3.17, "Voronoi_volume_A3": 11.3, "Bader_charge_e": -0.66}, "over_the_lowest_form_eV": {"r²SCAN": 0.0}}], "lowest_form_over_the_lowest_state_of_F_here_eV": {"r²SCAN": 2.28, "PBEsol": 2.54, "RPBE": 2.42}, "main_hops": [{"hop": 1, "between_forms": ["A", "A"], "atoms_that_move_A": [["F", 1.92]], "F_at_the_top": {"neighbours_A": {"Ir": [1.98, 2.0, 2.21, 2.22, 2.44, 2.45]}, "next_atom_beyond_those_A": 2.9, "Voronoi_volume_A3": 10.4, "Bader_charge_e": -0.69}, "top_over_its_two_ends_eV": {"r²SCAN": [1.59, 1.59]}, "top_over_the_lowest_form_eV": {"r²SCAN": 1.59}}], "lowest_route_in_any_direction": {"hops_in_a_repeat": 2, "repeat_A": 2.72, "highest_hop": 1, "migration_barrier_eV": {"r²SCAN": 1.59, "PBEsol": 1.3, "RPBE": 1.27}}}], "at_the_interface": [{"defect": "F on a site", "searched": {"PET-MAD": {"starts": 45, "forms": 29}, "r²SCAN": {"forms": 1}}, "forms": [{"form": "A", "F": {"height_A": -1.22, "neighbours_A": {"Ir": [1.95], "N": [2.31]}, "next_atom_beyond_those_A": 3.12, "Voronoi_volume_A3": 19.9, "from_the_nearest_Ir_site_A": 1.31, "Bader_charge_e": -0.63}, "over_the_lowest_form_eV": {"r²SCAN": 0.0}}], "lowest_form_over_the_lowest_state_of_F_here_eV": {"r²SCAN": 0.0, "PBEsol": 0.16, "RPBE": 0.0}}, {"defect": "F in place of Ir, with one Ir vacancy", "not_calculated": "The learned potential put this defect's forms, and any routes that it found, over 1 eV above another's."}, {"defect": "F as an interstitial", "searched": {"PET-MAD": {"starts": 224, "forms": 148, "paths": 579}, "r²SCAN": {"forms": 20, "paths": 11, "further_tops_looked_at": 30}}, "forms": [{"form": "A", "F": {"height_A": -0.57, "neighbours_A": {"Ir": [2.05], "Ti": [2.09], "N": [2.23, 2.43, 2.57]}, "next_atom_beyond_those_A": 2.63, "Voronoi_volume_A3": 15.2, "Bader_charge_e": -0.67}, "over_the_lowest_form_eV": {"r²SCAN": 0.0}}, {"form": "B", "F": {"height_A": -0.56, "neighbours_A": {"Ir": [2.04], "Ti": [2.07], "N": [2.21]}, "next_atom_beyond_those_A": 2.45, "Voronoi_volume_A3": 15.2, "Bader_charge_e": -0.66}, "atoms_between_sites": ["F", "Ir"], "host_atoms_well_off_their_sites": 1, "over_the_lowest_form_eV": {"r²SCAN": 0.11}}, {"form": "C", "F": {"height_A": -1.04, "neighbours_A": {"Ir": [2.18, 2.27, 2.27], "N": [2.48, 2.59]}, "next_atom_beyond_those_A": 2.93, "Voronoi_volume_A3": 15.5, "Bader_charge_e": -0.67}, "atoms_between_sites": ["F", "Ir", "Ir"], "host_atoms_well_off_their_sites": 2, "over_the_lowest_form_eV": {"r²SCAN": 0.31}}, {"form": "D", "F": {"height_A": -1.13, "neighbours_A": {"Ir": [2.11, 2.12, 2.34], "N": [2.4]}, "next_atom_beyond_those_A": 2.77, "Voronoi_volume_A3": 15.4, "Bader_charge_e": -0.65}, "atoms_between_sites": ["F", "Ir", "Ir"], "host_atoms_well_off_their_sites": 2, "over_the_lowest_form_eV": {"r²SCAN": 0.51}}, {"form": "E", "F": {"height_A": -0.99, "neighbours_A": {"Ti": [1.77]}, "next_atom_beyond_those_A": 2.56, "Voronoi_volume_A3": 16.9, "Bader_charge_e": -0.67}, "atoms_between_sites": ["F", "Ir", "Ti"], "host_atoms_well_off_their_sites": 2, "over_the_lowest_form_eV": {"r²SCAN": 0.67}}, {"form": "F", "F": {"height_A": -0.97, "neighbours_A": {"Ir": [2.19, 2.2, 2.4], "N": [2.44, 2.59]}, "next_atom_beyond_those_A": 2.88, "Voronoi_volume_A3": 15.4, "Bader_charge_e": -0.67}, "atoms_between_sites": ["F", "Ir", "Ir", "Ir"], "host_atoms_well_off_their_sites": 3, "over_the_lowest_form_eV": {"r²SCAN": 0.83}}, {"form": "G", "F": {"height_A": -0.51, "neighbours_A": {"Ti": [2.01], "N": [2.28, 2.39, 2.46], "Ir": [2.35, 2.63, 2.64]}, "next_atom_beyond_those_A": 2.79, "Voronoi_volume_A3": 13.5, "Bader_charge_e": -0.69}, "atoms_between_sites": ["F", "Ir"], "host_atoms_well_off_their_sites": 1, "over_the_lowest_form_eV": {"r²SCAN": 0.93}}], "lowest_form_over_the_lowest_state_of_F_here_eV": {"r²SCAN": 0.01, "PBEsol": 0.0, "RPBE": 0.35}, "main_hops": [{"hop": 1, "between_forms": ["B", "A"], "atoms_that_move_A": [["F", 2.29], ["Ir", 2.25]], "F_at_the_top": {"height_A": -0.84, "neighbours_A": {"Ir": [2.12, 2.14]}, "next_atom_beyond_those_A": 2.41, "Voronoi_volume_A3": 13.9, "Bader_charge_e": -0.67}, "top_over_its_two_ends_eV": {"r²SCAN": [1.08, 1.2]}, "top_over_the_lowest_form_eV": {"r²SCAN": 1.2}}, {"hop": 2, "between_forms": ["F", "E"], "atoms_that_move_A": [["Ir", 2.18], ["F", 1.94], ["Ti", 0.95]], "F_at_the_top": {"height_A": -0.6, "neighbours_A": {"Ti": [2.03], "Ir": [2.11], "N": [2.35, 2.36, 2.48]}, "next_atom_beyond_those_A": 2.84, "Voronoi_volume_A3": 15.5, "Bader_charge_e": -0.67}, "top_over_its_two_ends_eV": {"r²SCAN": [0.6, 0.76]}, "top_over_the_lowest_form_eV": {"r²SCAN": 1.42}}, {"hop": 3, "between_forms": ["C", "D"], "atoms_that_move_A": [["F", 2.16], ["Ir", 1.97], ["Ir", 1.79], ["Ir", 1.78]], "F_at_the_top": {"height_A": -0.64, "neighbours_A": {"Ir": [2.18, 2.47, 2.48], "Ti": [2.28], "N": [2.39, 2.4, 2.48]}, "next_atom_beyond_those_A": 2.85, "Voronoi_volume_A3": 13.6, "Bader_charge_e": -0.69}, "top_over_its_two_ends_eV": {"r²SCAN": [1.3, 1.11]}, "top_over_the_lowest_form_eV": {"r²SCAN": 1.62}}, {"hop": 4, "between_forms": ["F", "G"], "atoms_that_move_A": [["Ir", 1.92], ["Ir", 1.87], ["F", 1.38]], "F_at_the_top": {"height_A": -0.84, "neighbours_A": {"Ir": [2.15, 2.21, 2.27, 2.59], "N": [2.41, 2.5]}, "next_atom_beyond_those_A": 2.76, "Voronoi_volume_A3": 13.6, "Bader_charge_e": -0.67}, "top_over_its_two_ends_eV": {"r²SCAN": [0.92, 0.82]}, "top_over_the_lowest_form_eV": {"r²SCAN": 1.75}}], "lowest_route_along_[-101]": {"hops_in_a_repeat": 8, "repeat_A": {"[-101]": 5.44, "[1-21]": 9.42}, "highest_hop": 4, "migration_barrier_eV": {"r²SCAN": 1.75, "PBEsol": 1.93, "RPBE": 1.64}}, "lowest_route_along_[1-21]": {"hops_in_a_repeat": 8, "repeat_A": {"[-101]": 5.44, "[1-21]": 9.42}, "highest_hop": 4, "migration_barrier_eV": {"r²SCAN": 1.75, "PBEsol": 1.93, "RPBE": 1.64}}}], "result": {"in the perfect crystal": {"carried_in_r²SCAN_by": "F in place of Ir, with one Ir vacancy", "activation_energy_eV": {"r²SCAN": 2.94, "PBEsol": 3.27, "RPBE": 2.81}}, "along [-101]": {"carried_in_r²SCAN_by": "F as an interstitial", "activation_energy_eV": {"r²SCAN": 1.76, "PBEsol": 1.93, "RPBE": 2.0}}, "along [1-21]": {"carried_in_r²SCAN_by": "F as an interstitial", "activation_energy_eV": {"r²SCAN": 1.76, "PBEsol": 1.93, "RPBE": 2.0}}, "segregation_energy_eV_negative_if_bound": {"r²SCAN": -3.37, "PBEsol": -3.4, "RPBE": -3.42}, "easiest_top_over_the_lowest_state_in_the_perfect_crystal_eV": {"r²SCAN": -1.61, "PBEsol": -1.47, "RPBE": -1.42}, "easiest_direction_less_the_perfect_crystal_eV": {"r²SCAN": -1.18, "PBEsol": -1.34, "RPBE": -0.81}, "agreement": "The methods agree on the sign. In r²SCAN, PBEsol and RPBE the activation energy is lower along the interface. They span 0.53 eV, or 40% of the largest.", "with_the_segregation_energy_counted": {"about": "That difference plus the segregation energy is the change in the activation energy of the flux of F, while it's dilute and in equilibrium with the perfect crystal. A strongly bound one soon fills its sites, and then gains less.", "easiest_direction_less_the_perfect_crystal_eV": {"r²SCAN": -4.55, "PBEsol": -4.74, "RPBE": -4.23}, "agreement": "The methods agree on the sign. In r²SCAN, PBEsol and RPBE that flux has a lower activation energy along the interface. They span 0.51 eV, or 11% of the largest."}, "log10_rates": {"about": "The common logarithm of (kT/h) exp(−E/kT), per second, with that activation energy as E. The prefactor is assumed, and entropies and correlation are left out, so it may be off by a few powers of ten.", "at_100_C": {"easiest direction": {"r²SCAN": -10.9, "PBEsol": -13.2, "RPBE": -14.1, "spread": 3.2}, "perfect crystal": {"r²SCAN": -26.8, "PBEsol": -31.3, "RPBE": -25.1, "spread": 6.2}}, "at_400_C": {"easiest direction": {"r²SCAN": -0.0, "PBEsol": -1.3, "RPBE": -1.8, "spread": 1.8}, "perfect crystal": {"r²SCAN": -8.9, "PBEsol": -11.3, "RPBE": -7.9, "spread": 3.4}}}}, "structures": {"of": "F as an interstitial, at the interface, relaxed in r²SCAN", "cell_A": [[10.8748, 0.0, 0.0], [-5.4374, 9.4178, 0.0], [0.0246, 1.0838, 21.7513]], "interface_at_z_A": 10.88, "symbols": "Ir Ir Ir Ir Ir Ir Ir Ir Ir Ir Ir Ir Ir Ir Ir Ir Ti Ti Ti Ti Ti Ti Ti Ti Ti Ti Ti Ti Ti N N N N N N N N N N N N N Ir Ir Ir Ir Ir Ir Ir Ir Ir Ir Ir Ir Ir Ir Ir Ir Ir Ir Ir Ir Ir Ir Ir Ir Ir Ir Ir Ir Ir Ir Ir Ir Ir Ir Ir Ir Ir Ir Ir Ir Ir Ir Ir Ir Ir Ir Ir Ir Ir Ir Ir Ir Ir Ir Ir Ir Ir Ir Ir Ir Ir Ir Ir Ir Ir Ir Ir Ir Ir Ir Ir Ir Ir Ir Ir Ir Ir N N N N N N N N N N N N N Ti Ti Ti Ti Ti Ti Ti Ti Ti Ti Ti Ti Ti N N N N N N N N N N N N N Ti Ti Ti Ti Ti Ti Ti Ti Ti Ti Ti Ti Ti N N N N N N N N N N N N N F", "lowest_form_A": [[5.29, 10.16, 20.67], [9.23, 3.09, 20.64], [7.95, 5.56, 20.82], [6.76, 7.88, 20.67], [-2.85, 10.26, 20.67], [1.11, 3.15, 20.68], [-0.32, 5.43, 20.66], [-1.41, 7.91, 20.64], [-0.14, 10.37, 20.66], [3.84, 3.27, 20.67], [2.39, 5.57, 20.67], [1.18, 7.92, 20.71], [2.51, 10.25, 20.71], [6.53, 3.37, 20.66], [5.17, 5.69, 20.64], [3.86, 7.93, 20.71], [-1.74, 6.81, 17.89], [-3.87, 8.96, 17.81], [6.26, 5.95, 17.87], [-0.41, 1.74, 17.83], [4.16, 8.18, 17.8], [3.39, 5.27, 17.8], [8.43, 3.88, 17.87], [7.55, 0.94, 17.8], [1.25, 7.51, 17.8], [0.48, 4.67, 17.81], [5.47, 3.04, 17.79], [-0.9, 9.64, 17.83], [2.5, 2.42, 17.76], [-3.46, 7.29, 18.78], [5.38, 9.48, 18.75], [4.62, 6.47, 18.8], [8.8, 2.2, 18.81], [2.51, 8.69, 18.97], [1.76, 5.81, 18.75], [6.7, 4.22, 18.77], [5.82, 1.37, 18.75], [-0.46, 7.97, 18.8], [-1.16, 5.14, 18.77], [3.79, 3.55, 18.68], [-2.59, 10.16, 18.69], [0.88, 2.96, 18.69], [-4.26, 8.4, 1.11], [-0.23, 1.31, 1.11], [-1.6, 3.64, 1.15], [-2.89, 6.07, 1.15], [-1.56, 8.42, 1.11], [2.49, 1.34, 1.1], [1.11, 3.66, 1.11], [-0.2, 6.03, 1.11], [1.13, 8.41, 1.14], [5.19, 1.37, 1.11], [3.83, 3.71, 1.11], [2.49, 6.03, 1.14], [3.87, 8.4, 1.13], [7.89, 1.32, 1.11], [6.52, 3.72, 1.15], [5.22, 6.08, 1.11], [-2.94, 7.62, 3.35], [1.13, 0.56, 3.33], [-0.24, 2.91, 3.33], [-1.58, 5.26, 3.36], [-0.21, 7.63, 3.35], [3.84, 0.57, 3.34], [2.48, 2.91, 3.34], [1.14, 5.27, 3.33], [2.5, 7.62, 3.33], [6.57, 0.56, 3.32], [5.21, 2.91, 3.35], [3.86, 5.28, 3.34], [5.22, 7.62, 3.32], [9.29, 0.55, 3.33], [7.92, 2.9, 3.34], [6.58, 5.26, 3.33], [-1.57, 6.84, 5.55], [-2.95, 9.2, 5.56], [1.13, 2.13, 5.57], [-0.21, 4.49, 5.55], [1.14, 6.85, 5.56], [-0.24, 9.2, 5.56], [3.84, 2.13, 5.56], [2.5, 4.5, 5.54], [3.87, 6.84, 5.56], [2.49, 9.2, 5.56], [6.56, 2.12, 5.56], [5.22, 4.48, 5.55], [6.59, 6.83, 5.55], [5.21, 9.19, 5.56], [9.29, 2.12, 5.56], [7.95, 4.48, 5.56], [-0.2, 6.08, 7.78], [-1.62, 8.42, 7.78], [2.45, 1.37, 7.81], [1.2, 3.76, 7.78], [2.55, 6.1, 7.78], [1.12, 8.44, 7.78], [5.16, 1.37, 7.78], [3.87, 3.7, 7.72], [5.24, 6.01, 7.75], [3.86, 8.42, 7.77], [7.91, 1.32, 7.78], [6.59, 3.66, 7.76], [-2.91, 6.02, 7.76], [-4.34, 8.39, 7.78], [-0.25, 1.34, 7.78], [-1.55, 3.67, 7.77], [1.27, 5.4, 9.93], [-0.28, 7.71, 9.93], [3.62, 0.56, 9.97], [2.66, 3.07, 9.91], [2.5, 7.88, 9.93], [6.38, 0.71, 9.94], [6.76, 5.1, 9.92], [5.11, 7.42, 9.92], [-4.6, 9.83, 9.96], [8.16, 2.72, 9.95], [-1.5, 5.23, 9.93], [-3.02, 7.53, 9.94], [-0.0, 2.94, 9.94], [8.74, 2.15, 11.78], [6.72, 4.41, 11.84], [5.9, 1.4, 11.77], [4.62, 6.6, 11.74], [3.54, 3.42, 11.77], [2.96, 0.65, 11.87], [2.55, 8.66, 11.76], [1.65, 5.74, 11.85], [0.72, 2.85, 11.83], [5.44, 9.45, 11.76], [-0.38, 7.92, 11.91], [-1.3, 5.09, 11.91], [-3.32, 7.27, 11.91], [-0.92, 3.36, 12.78], [7.91, 5.59, 12.85], [7.08, 2.68, 12.72], [5.85, 7.75, 12.77], [4.88, 4.78, 12.37], [4.23, 1.86, 12.69], [3.77, 9.9, 12.79], [2.93, 6.98, 12.74], [2.0, 4.02, 12.74], [1.26, 1.16, 12.77], [0.9, 9.14, 12.77], [-0.0, 6.23, 12.8], [-2.03, 8.42, 12.82], [8.35, 3.85, 14.12], [6.28, 6.05, 14.13], [5.42, 3.13, 14.03], [4.19, 8.2, 14.08], [3.38, 5.29, 14.02], [2.48, 2.4, 14.1], [7.53, 0.95, 14.08], [1.27, 7.47, 14.11], [0.39, 4.58, 14.13], [-0.44, 1.69, 14.1], [-0.83, 9.64, 14.11], [-1.68, 6.76, 14.17], [-3.77, 8.93, 14.13], [-1.27, 5.07, 15.34], [-3.36, 7.26, 15.34], [6.67, 4.34, 15.28], [5.39, 9.43, 15.3], [4.63, 6.52, 15.26], [3.79, 3.63, 15.2], [8.74, 2.15, 15.3], [2.53, 8.67, 15.3], [1.71, 5.8, 15.29], [0.79, 2.89, 15.28], [5.86, 1.39, 15.28], [-0.39, 7.95, 15.33], [-2.52, 10.14, 15.28], [7.93, 5.55, 16.53], [5.83, 7.72, 16.5], [5.02, 4.81, 16.46], [3.75, 9.89, 16.51], [2.93, 6.99, 16.5], [2.11, 4.11, 16.44], [7.1, 2.63, 16.48], [0.85, 9.16, 16.51], [0.02, 6.28, 16.5], [-0.85, 3.38, 16.49], [4.18, 1.92, 16.43], [-2.1, 8.45, 16.5], [1.24, 1.21, 16.46], [4.84, 4.48, 10.3]], "top_of_the_easiest_route_A": [[5.29, 10.16, 20.67], [9.23, 3.09, 20.64], [7.95, 5.56, 20.82], [6.76, 7.88, 20.67], [-2.85, 10.26, 20.67], [1.11, 3.15, 20.68], [-0.32, 5.43, 20.66], [-1.41, 7.91, 20.64], [-0.14, 10.37, 20.66], [3.84, 3.27, 20.67], [2.39, 5.57, 20.67], [1.18, 7.92, 20.71], [2.51, 10.25, 20.71], [6.53, 3.37, 20.66], [5.17, 5.69, 20.64], [3.86, 7.93, 20.71], [-1.74, 6.81, 17.89], [-3.87, 8.96, 17.81], [6.26, 5.95, 17.87], [-0.41, 1.74, 17.83], [4.16, 8.18, 17.8], [3.39, 5.27, 17.8], [8.43, 3.88, 17.87], [7.55, 0.94, 17.8], [1.25, 7.51, 17.8], [0.48, 4.67, 17.81], [5.47, 3.04, 17.79], [-0.9, 9.64, 17.83], [2.5, 2.42, 17.76], [-3.46, 7.29, 18.78], [5.38, 9.48, 18.75], [4.62, 6.47, 18.8], [8.8, 2.2, 18.81], [2.51, 8.69, 18.97], [1.76, 5.81, 18.75], [6.7, 4.22, 18.77], [5.82, 1.37, 18.75], [-0.46, 7.97, 18.8], [-1.16, 5.14, 18.77], [3.79, 3.55, 18.68], [-2.59, 10.16, 18.69], [0.88, 2.96, 18.69], [-4.26, 8.42, 1.1], [-0.23, 1.33, 1.11], [-1.6, 3.66, 1.15], [-2.89, 6.09, 1.15], [-1.55, 8.44, 1.11], [2.49, 1.36, 1.1], [1.11, 3.68, 1.11], [-0.2, 6.05, 1.1], [1.12, 8.44, 1.12], [5.19, 1.39, 1.1], [3.82, 3.73, 1.11], [2.48, 6.06, 1.13], [3.87, 8.41, 1.13], [7.89, 1.34, 1.1], [6.53, 3.74, 1.15], [5.22, 6.1, 1.1], [-2.93, 7.66, 3.33], [1.13, 0.6, 3.32], [-0.24, 2.94, 3.33], [-1.58, 5.29, 3.35], [-0.23, 7.66, 3.33], [3.84, 0.6, 3.34], [2.48, 2.95, 3.33], [1.13, 5.3, 3.33], [2.5, 7.65, 3.31], [6.57, 0.59, 3.31], [5.21, 2.95, 3.34], [3.86, 5.32, 3.31], [5.23, 7.66, 3.31], [9.29, 0.59, 3.32], [7.93, 2.93, 3.33], [6.59, 5.3, 3.32], [-1.57, 6.88, 5.55], [-2.95, 9.25, 5.55], [1.13, 2.18, 5.56], [-0.2, 4.52, 5.55], [1.13, 6.9, 5.52], [-0.24, 9.25, 5.53], [3.84, 2.19, 5.55], [2.5, 4.55, 5.53], [3.85, 6.9, 5.52], [2.48, 9.24, 5.52], [6.56, 2.17, 5.54], [5.22, 4.54, 5.51], [6.59, 6.89, 5.54], [5.21, 9.24, 5.55], [9.29, 2.17, 5.57], [7.95, 4.52, 5.56], [-0.18, 6.12, 7.76], [-1.62, 8.48, 7.75], [2.46, 1.44, 7.79], [1.21, 3.8, 7.76], [2.53, 6.18, 7.75], [1.1, 8.51, 7.75], [5.14, 1.43, 7.76], [3.9, 3.82, 7.74], [5.2, 6.15, 7.64], [3.84, 8.5, 7.74], [7.86, 1.4, 7.75], [6.5, 3.76, 7.68], [-2.92, 6.05, 7.77], [-4.33, 8.46, 7.75], [-0.25, 1.38, 7.81], [-1.55, 3.71, 7.8], [1.32, 5.44, 9.94], [-0.3, 7.76, 9.93], [3.6, 0.63, 9.96], [2.89, 3.2, 9.96], [2.45, 7.92, 9.91], [6.37, 0.75, 9.92], [7.12, 4.38, 10.0], [3.96, 5.75, 9.97], [-4.57, 9.83, 9.96], [8.49, 2.36, 9.99], [-1.4, 5.33, 9.95], [-2.95, 7.63, 9.92], [0.14, 2.98, 9.96], [8.81, 2.05, 11.89], [6.65, 4.29, 11.87], [5.92, 1.35, 11.78], [4.52, 6.42, 11.8], [3.71, 3.52, 11.76], [2.98, 0.63, 11.87], [2.56, 8.6, 11.78], [1.61, 5.69, 11.9], [0.78, 2.82, 11.84], [5.47, 9.36, 11.7], [-0.39, 7.9, 11.92], [-1.3, 5.04, 11.92], [-3.3, 7.23, 11.87], [-0.87, 3.31, 12.79], [7.9, 5.52, 12.83], [7.11, 2.58, 12.74], [5.84, 7.64, 12.72], [4.93, 4.75, 12.71], [4.24, 1.84, 12.68], [3.83, 9.79, 12.8], [2.9, 6.91, 12.77], [2.05, 3.98, 12.77], [1.27, 1.1, 12.77], [0.91, 9.1, 12.77], [-0.03, 6.2, 12.81], [-2.06, 8.38, 12.83], [8.36, 3.82, 14.13], [6.26, 6.0, 14.1], [5.44, 3.07, 14.08], [4.2, 8.15, 14.08], [3.34, 5.25, 14.1], [2.5, 2.36, 14.09], [7.54, 0.91, 14.1], [1.26, 7.44, 14.13], [0.4, 4.54, 14.14], [-0.42, 1.64, 14.1], [-0.83, 9.62, 14.12], [-1.68, 6.72, 14.16], [-3.78, 8.89, 14.1], [-1.27, 5.05, 15.34], [-3.37, 7.23, 15.33], [6.68, 4.3, 15.3], [5.41, 9.4, 15.3], [4.62, 6.5, 15.29], [3.78, 3.58, 15.26], [8.75, 2.12, 15.31], [2.53, 8.65, 15.31], [1.71, 5.77, 15.3], [0.8, 2.86, 15.28], [5.86, 1.37, 15.28], [-0.4, 7.92, 15.34], [-2.51, 10.12, 15.28], [7.94, 5.53, 16.53], [5.83, 7.7, 16.5], [5.02, 4.79, 16.47], [3.76, 9.87, 16.51], [2.93, 6.98, 16.51], [2.1, 4.08, 16.45], [7.11, 2.61, 16.49], [0.85, 9.15, 16.51], [0.02, 6.27, 16.5], [-0.84, 3.36, 16.49], [4.18, 1.89, 16.45], [-2.1, 8.43, 16.49], [1.24, 1.19, 16.46], [6.16, 6.3, 10.04]]}, "run_times": ["search for forms and paths on the learned potential PET-MAD, 21 runs (107 to 185 atoms): 2 to 2,616 s each on 8 vCPUs (AMD EPYC, Intel Xeon).", "search for forms and paths on the learned potential PET-MAD, 2 runs (183 to 185 atoms): 8,510 to 12,238 s each on 16 vCPUs (AMD EPYC, Intel Xeon).", "force constants on the learned potential PET-MAD, from which DFT's optimiser starts, 14 runs (184 to 185 atoms): 56 to 321 s each on 8 vCPUs (AMD EPYC, Intel Xeon).", "r²SCAN relaxations of forms, paths and saddles in the DFT code, 15 runs (184 to 185 atoms): 24 to 347 s each on one H100.", "r²SCAN single point, with a search for lower electronic states, in the DFT code, 16 runs (107 to 185 atoms): 45 to 85 s each on one H100.", "PBEsol stresses of the perfect crystal, for its lattice, in the DFT code (1 atoms): 5 s on 16 vCPUs (AMD EPYC).", "PBEsol single point, with a search for lower electronic states, in the DFT code, 8 runs (107 to 185 atoms): 24 to 48 s each on one H100.", "RPBE stresses of the perfect crystal, for its lattice, in the DFT code (1 atoms): 5 s on 16 vCPUs (AMD EPYC).", "RPBE single point, with a search for lower electronic states, in the DFT code, 8 runs (107 to 185 atoms): 27 to 50 s each on one H100.", "r²SCAN single point, with a search for lower electronic states, in the DFT code, 2 runs (108 to 184 atoms): 49 to 69 s each on one H200.", "r²SCAN relaxations of forms, paths and saddles in the DFT code, 9 runs (107 to 109 atoms): 158 to 3,020 s each on 8 vCPUs (AMD EPYC 9755, Intel Xeon).", "r²SCAN single point, with a search for lower electronic states, in the DFT code (108 atoms): 1,274 s on 16 vCPUs (Intel Xeon).", "PBEsol single point, with a search for lower electronic states, in the DFT code (108 atoms): 143 s on 16 vCPUs (Intel Xeon).", "RPBE single point, with a search for lower electronic states, in the DFT code (108 atoms): 128 s on 16 vCPUs (AMD EPYC).", "PBEsol single point, with a search for lower electronic states, in the DFT code (108 atoms): 22 s on one H200.", "RPBE single point, with a search for lower electronic states, in the DFT code (108 atoms): 22 s on one H200."]}